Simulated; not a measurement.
{"material": "F-43m ZnS(100) on P6₃mc ZnO(11-20)", "family": "junctions of semiconductors and insulators", "design": {"substrate": "ZnO", "film": "ZnS", "fit": 1}, "method": "One abrupt interface between two stoichiometric slabs in vacuum, at 0 K, with the film strained to the substrate. Indices are on the axes of each space group's standard setting. Each crystal was relaxed beforehand in r²SCAN+rVV10 in VASP. The learned potential PET-MAD ranked its faces and endings, and with D3 chose the arrangement, and but for magnetic metals and some other magnets set the film's thinning and inner displacements and each slab's far face, which DFT holds as they are. r²SCAN+rVV10 in our DFT code (PAW, 480 eV, dipole correction) relaxed up to 6 Å on each side of the interface, and the same atoms of each slab alone, for up to three pairs of endings. The values are those of the pair with the highest work of separation less the cost of its two cuts, which is the potential's less what the bare slabs gain in DFT. Band edges are those of the unstrained bulk crystals in HSE06, plus any spin–orbit shift from r²SCAN in VASP, lined up by the atoms' potentials in each slab's middle, and followed to the interface along any field there.", "check_against_measurements": {"summary": "The valence offsets were compared with published measurements on 103 pairs, whatever face was measured, and the conduction offsets on 40, many of them derived from measured gaps. They were 0.91 and 0.93 eV off (root mean square). Half of the valence offsets were within 0.38 eV, but 19 missed by over 1 eV, and the worst by 3.9 eV. Sorted afterwards, those with a face that is said to be made neutral by a partly filled plane, or with a warning of a field, did no better than predicting no change, and those with a gap of over 6 eV were about 1.2 eV off. The work and the dipole are unchecked. About a fifth of the library was added after this comparison: most of its magnets, ordered alloys and semimetals, every crystal of over 24 atoms, and those with Pr, Nd or a noble gas.", "properties": {"valence offset": {"bar": "missed, with a mean error in a change of 0.92 eV, against a bar of 0.35 and 1.76 for predicting no change", "least_change_taken_as_resolved": "0.95 eV"}, "conduction offset": {"bar": "missed, with a mean error in a change of 0.70 eV, against a bar of 0.35 and 1.42 for predicting no change", "least_change_taken_as_resolved": "0.95 eV"}}}, "known_limit": "Our DFT code often warns that a k-mesh, which is shifted off Γ, lacks the crystal's symmetry. For 107 bulk crystals with that warning, the HSE06 gaps were within 0.1 eV of VASP's. Its effect on the slabs is untested.", "warnings": ["Nothing tests how far the two crystals would react in time, or whether this interface could be grown. Other faces, endings or oxygen contents can give very different values."], "caution": "Some of these results are doubtful; see the notes after them.", "substrate": {"formula": "ZnO", "space_group": "P6_3mc", "lattice_lengths_A": [3.232, 3.232, 5.202], "face": "(11-20)", "cells_in_the_ending": 1, "outer_planes_before_relaxing": "Zn₂O₂, Zn₂O₂ at 1.6 Å", "on_the_relaxed_bare_face": "each element's outermost atom lies at a depth of 0.0 Å for O and 0.2 Å for Zn", "hse06_gap_eV": 2.52, "r2scan_rvv10_gap_without_spin_orbit_coupling_eV": 1.19, "spin_orbit_coupling_included": true, "bare_ionisation_energy_eV": 7.15, "bare_electron_affinity_eV": 4.63}, "film": {"formula": "ZnS", "space_group": "F-43m", "lattice_lengths_A": [5.37, 5.37, 5.37], "face": "(100)", "cells_in_the_ending": 2, "outer_planes_before_relaxing": "Zn, S₂ at 1.3 Å, Zn₂ at 2.7 Å", "on_the_relaxed_bare_face": "each element's outermost atom lies at a depth of 0.0 Å for Zn and 0.2 Å for S", "note": "The lattice lengths are the unstrained crystal's, and the bare levels the strained film's.", "hse06_gap_eV": 3.4, "r2scan_rvv10_gap_without_spin_orbit_coupling_eV": 2.7, "spin_orbit_coupling_included": true, "bare_ionisation_energy_eV": 6.34, "bare_electron_affinity_eV": 2.93}, "fit": "2 cells of ZnS(100) on 1 of ZnO(11-20), with [001] along [0001], in 29.1 Å² and 84 atoms; the film is strained by +4.2% and −3.1% in the plane and −0.4% along its normal", "values": {"valence_offset_eV": 0.4, "conduction_offset_eV": 1.28, "work_of_separation_J_per_m2": 1.41, "shortest_distance_across_A": 1.92, "interface_dipole_eV": -0.42, "alignment": "staggered (type II), with the lower conduction edge in ZnO and the higher valence edge in ZnS"}, "standard_errors": {}, "definitions": {"valence_offset_eV": "The film's valence edge less the substrate's.", "conduction_offset_eV": "The film's conduction edge less the substrate's.", "work_of_separation_J_per_m2": "The energy to part the interface into two relaxed slabs, with the film still strained.", "shortest_distance_across_A": "The shortest distance between an atom of the substrate and one of the film.", "interface_dipole_eV": "How far joining raises the film's levels against the substrate's, from where a common vacuum level puts them."}, "search": ["the learned potential PET-MAD, with D3's dispersion, relaxed 32 placings of 2 pairs of endings, and has a work of separation of 1.44 J/m² for this one", "ZnO ends, before relaxing and in one cell of its face, in Zn₂O₂, Zn₂O₂ at 1.6 Å", "ZnS(100) is made neutral by a partly filled outer plane, and ends, before relaxing and in 2 cells of its face, in Zn, S₂ at 1.3 Å, Zn₂ at 2.7 Å"], "other_endings": ["in the same DFT with ZnS ending in S, Zn₂ at 1.3 Å, S₂ at 2.7 Å, which ranks 0.53 J/m² behind: valence offset +0.21 eV, conduction offset +1.09 eV, dipole +1.13 eV and work of separation 1.17 J/m², with a bare ionisation energy of 8.07 eV for ZnS and Zn–O nearest across (its joined cell's furthest atom, of S, moved 0.44 Å)"], "bonding": "shortest distance across 1.92 Å (Zn–O, the film's atom first); contacts within 1.17 times their covalent radii and 0.7 Å of both atoms' shortest: Zn–O 3.4 per nm² at 1.92 Å, S–Zn 6.9 per nm² at 2.37–2.43 Å", "structure": {"cell_A": [[5.202, 0.0, 0.0], [0.0, 5.598, 0.0], [0.0, 0.0, 53.76]], "symbols": "Zn Zn O O Zn Zn O O Zn Zn O O Zn Zn O O Zn Zn O O Zn Zn O O Zn Zn O O Zn Zn O O Zn Zn O O Zn Zn O O Zn Zn O O Zn Zn O O Zn Zn O O Zn Zn O O Zn S S Zn Zn S S Zn Zn S S Zn Zn S S Zn Zn S S Zn Zn S S Zn Zn S S Zn", "substrate_atoms": 56, "positions_from_the_learned_potential_A": [[5.06, 0.71, 7.41], [2.47, 4.9, 7.41], [3.24, 0.98, 7.16], [0.64, 4.63, 7.17], [5.2, 3.69, 8.73], [2.6, 1.91, 8.73], [3.23, 3.76, 8.78], [0.63, 1.84, 8.79], [5.19, 0.92, 10.42], [2.59, 4.68, 10.42], [3.22, 0.95, 10.38], [0.62, 4.65, 10.38], [0.0, 3.73, 12.0], [2.6, 1.87, 12.0], [3.23, 3.73, 12.0], [0.63, 1.87, 12.0], [0.0, 0.93, 13.62], [2.6, 4.66, 13.62], [3.23, 0.93, 13.62], [0.63, 4.66, 13.62], [0.0, 3.73, 15.24], [2.6, 1.87, 15.24], [3.23, 3.73, 15.24], [0.63, 1.87, 15.24], [0.0, 0.93, 16.85], [2.6, 4.66, 16.85], [3.23, 0.93, 16.85], [0.63, 4.66, 16.85], [0.0, 3.73, 18.47], [2.6, 1.87, 18.47], [3.23, 3.73, 18.47], [0.63, 1.87, 18.47], [0.0, 0.93, 20.08], [2.6, 4.66, 20.08], [3.23, 0.93, 20.08], [0.63, 4.66, 20.08], [0.0, 3.73, 21.7], [2.6, 1.87, 21.7], [3.23, 3.73, 21.7], [0.63, 1.87, 21.7], [5.2, 0.92, 23.3], [2.6, 4.67, 23.31], [3.23, 0.94, 23.32], [0.63, 4.66, 23.32], [5.2, 3.7, 24.91], [2.61, 1.87, 24.94], [3.23, 3.73, 24.9], [0.63, 1.83, 24.93], [5.18, 0.83, 26.47], [2.63, 4.66, 26.55], [3.22, 0.94, 26.57], [0.66, 4.59, 26.54], [5.2, 3.55, 28.07], [2.58, 1.97, 28.14], [3.32, 3.72, 28.05], [0.63, 1.66, 28.16], [1.97, 0.1, 46.6], [3.43, 1.62, 46.4], [0.52, 4.17, 46.4], [1.97, 2.89, 45.04], [4.57, 0.09, 44.99], [3.26, 4.29, 43.67], [0.7, 1.49, 43.67], [1.98, 0.09, 42.32], [4.58, 2.89, 42.34], [3.28, 1.49, 41.0], [0.68, 4.29, 41.0], [1.98, 2.89, 39.66], [4.58, 0.09, 39.66], [3.28, 4.29, 38.33], [0.68, 1.49, 38.33], [1.98, 0.09, 36.99], [4.58, 2.89, 36.99], [3.28, 1.49, 35.65], [0.68, 4.29, 35.65], [1.96, 2.86, 34.32], [4.6, 0.11, 34.32], [3.29, 4.28, 33.03], [0.66, 1.5, 32.93], [2.04, 0.05, 31.68], [4.56, 2.99, 31.61], [3.24, 1.5, 30.37], [0.78, 4.25, 30.27], [5.08, 0.56, 29.52]], "relaxed_positions_A": [[5.06, 0.71, 7.41], [2.47, 4.9, 7.41], [3.24, 0.98, 7.16], [0.64, 4.63, 7.17], [5.2, 3.69, 8.73], [2.6, 1.91, 8.73], [3.23, 3.76, 8.78], [0.63, 1.84, 8.79], [5.19, 0.92, 10.42], [2.59, 4.68, 10.42], [3.22, 0.95, 10.38], [0.62, 4.65, 10.38], [0.0, 3.73, 12.0], [2.6, 1.87, 12.0], [3.23, 3.73, 12.0], [0.63, 1.87, 12.0], [0.0, 0.93, 13.62], [2.6, 4.66, 13.62], [3.23, 0.93, 13.62], [0.63, 4.66, 13.62], [0.0, 3.73, 15.24], [2.6, 1.87, 15.24], [3.23, 3.73, 15.24], [0.63, 1.87, 15.24], [0.0, 0.93, 16.85], [2.6, 4.66, 16.85], [3.23, 0.93, 16.85], [0.63, 4.66, 16.85], [0.0, 3.73, 18.47], [2.6, 1.87, 18.47], [3.23, 3.73, 18.47], [0.63, 1.87, 18.47], [0.0, 0.93, 20.08], [2.6, 4.66, 20.08], [3.23, 0.93, 20.08], [0.63, 4.66, 20.08], [0.0, 3.73, 21.7], [2.6, 1.87, 21.7], [3.23, 3.73, 21.7], [0.63, 1.87, 21.7], [5.2, 0.92, 23.3], [2.6, 4.67, 23.31], [3.23, 0.94, 23.32], [0.63, 4.66, 23.31], [5.2, 3.7, 24.91], [2.61, 1.88, 24.94], [3.23, 3.73, 24.9], [0.63, 1.83, 24.93], [5.19, 0.83, 26.47], [2.63, 4.67, 26.55], [3.22, 0.95, 26.57], [0.66, 4.58, 26.54], [5.2, 3.55, 28.08], [2.58, 1.98, 28.15], [3.32, 3.72, 28.04], [0.63, 1.66, 28.15], [1.97, 0.1, 46.61], [3.43, 1.63, 46.41], [0.52, 4.17, 46.41], [1.97, 2.89, 45.05], [4.57, 0.1, 45.01], [3.26, 4.29, 43.68], [0.69, 1.49, 43.68], [1.98, 0.09, 42.33], [4.58, 2.89, 42.35], [3.28, 1.49, 41.01], [0.68, 4.29, 41.01], [1.98, 2.89, 39.68], [4.58, 0.09, 39.68], [3.28, 4.29, 38.34], [0.68, 1.49, 38.34], [1.98, 0.09, 37.0], [4.58, 2.89, 37.0], [3.28, 1.49, 35.67], [0.68, 4.29, 35.67], [1.95, 2.86, 34.33], [4.6, 0.12, 34.33], [3.28, 4.28, 33.05], [0.66, 1.5, 32.95], [2.04, 0.05, 31.7], [4.55, 3.0, 31.61], [3.24, 1.5, 30.38], [0.78, 4.24, 30.27], [5.08, 0.55, 29.52]], "largest_force_eV_per_A": 0.02}, "notes_on_the_results": {"warnings": ["ZnS's bare levels, and so the dipole, are those of its partly filled plane, and may be far from a real surface's. So may the line-up, where the crystals hardly bond."]}, "run_times": ["structure search with the learned potential PET-MAD and D3 (84 atoms): 181 s on 16 vCPUs (AMD EPYC).", "r²SCAN+rVV10 potentials and edges of a bulk crystal in our DFT code, 2 runs (2 to 4 atoms): 4 s each on 16 vCPUs (AMD EPYC).", "HSE06 band edges of a bulk crystal in our DFT code, 2 runs (2 to 4 atoms): 9 to 13 s each on 16 vCPUs (Intel Xeon).", "r²SCAN+rVV10 relaxation of a slab in our DFT code, 5 runs (28 to 84 atoms): 18 to 124 s each on 16 vCPUs (AMD EPYC).", "r²SCAN+rVV10 single point of a slab in our DFT code, 5 runs (28 to 84 atoms): 9 to 65 s each on 16 vCPUs (AMD EPYC, Intel Xeon)."]}